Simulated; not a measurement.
{"series": "Adsorption of EtOH on AlN(10-10)", "what_changes": "how the surface is ended", "about": "These values are gathered from the members' own records, and the series may have further members that aren't given here. A pair of members is compared in the methods that have both. The methods disagree on it if two put it in opposite orders, each by more than any stated margin, and it's otherwise too close to tell if one is within that margin. Signs are counted likewise. A percentage is null where the mean size is within the margin. Agreement between methods doesn't show that they're right.", "quantities": [{"quantity": "adsorption energy, in eV", "methods_and_checks": ["Plane-wave PAW DFT, with one adsorbate in a periodic slab's cell. A learned potential proposed the poses, r²SCAN+rVV10 relaxed the best, and the other functionals took its lowest structure, which they relaxed again on metals and left as it was elsewhere, so another form may be lower in them. Each value is for the lowest structure found in which the adsorbate stays whole, counted from the clean slab and the free adsorbate, and is negative for binding. A member that reacted in every start, or in effect in its lowest structure, is missing. Reactions weren't searched for and no barrier was calculated, so a member with no remark on a lower product may be only metastable too. Members can also differ in their cell, as each one's coverage shows, and unlike surfaces in their slab's thickness and in how fully they're ended."], "members": [{"member": "bare AlN(10-10)", "note": "1.1 per nm²; O bonded to the surface's Al at 1.90 Å; the search also met a lower product of a reaction, at -3.30 eV in r²SCAN+rVV10; its class is unchecked against measurements", "r²SCAN+rVV10": -1.75, "rev-vdW-DF2": -1.59, "RPBE-D3": -1.51, "HSE06-D3": -1.76, "ωB97M-V": -1.77}, {"member": "AlN(10-10), with one F on each top Al and one H on each top N", "note": "1.1 per nm²; hydrogen-bonded; its class is unchecked against measurements", "r²SCAN+rVV10": -0.86, "rev-vdW-DF2": -0.76, "RPBE-D3": -0.75, "HSE06-D3": -0.82, "ωB97M-V": -0.85}, {"member": "AlN(10-10), with one NH₂ on each top Al and one H on each top N", "note": "1.1 per nm²; hydrogen-bonded; its class is unchecked against measurements", "r²SCAN+rVV10": -0.65, "rev-vdW-DF2": -0.57, "RPBE-D3": -0.59, "HSE06-D3": -0.61, "ωB97M-V": -0.58}, {"member": "AlN(10-10), with one OH on each top Al and one H on each top N", "note": "1.1 per nm²; hydrogen-bonded; counted from a metastable form of the clean slab; its class is unchecked against measurements", "r²SCAN+rVV10": -0.74, "rev-vdW-DF2": -0.65, "RPBE-D3": -0.6, "HSE06-D3": -0.71, "ωB97M-V": -0.69}], "agreement": {"margin": 0.05, "all methods": {"on_each_member's_sign": {"agree": 4, "disagree": 0}, "on_each_pair's_order": {"agree": 5, "disagree": 0, "too_close_to_tell": 1}}, "rev-vdW-DF2 against r²SCAN+rVV10": {"on_each_member's_sign": {"agree": 4, "disagree": 0}, "on_each_pair's_order": {"agree": 6, "disagree": 0}, "mean_difference": 0.107, "mean_absolute_difference_as_percent_of_the_mean_size": 10.7, "mean_absolute_difference_in_changes_between_members_as_percent_of_their_mean_size": 7.3}, "RPBE-D3 against r²SCAN+rVV10": {"on_each_member's_sign": {"agree": 4, "disagree": 0}, "on_each_pair's_order": {"agree": 5, "disagree": 0, "too_close_to_tell": 1}, "mean_difference": 0.138, "mean_absolute_difference_as_percent_of_the_mean_size": 13.8, "mean_absolute_difference_in_changes_between_members_as_percent_of_their_mean_size": 16.7}, "HSE06-D3 against r²SCAN+rVV10": {"on_each_member's_sign": {"agree": 4, "disagree": 0}, "on_each_pair's_order": {"agree": 6, "disagree": 0}, "mean_difference": 0.025, "mean_absolute_difference_as_percent_of_the_mean_size": 3.0, "mean_absolute_difference_in_changes_between_members_as_percent_of_their_mean_size": 4.7}, "ωB97M-V against r²SCAN+rVV10": {"on_each_member's_sign": {"agree": 4, "disagree": 0}, "on_each_pair's_order": {"agree": 6, "disagree": 0}, "mean_difference": 0.0275, "mean_absolute_difference_as_percent_of_the_mean_size": 3.8, "mean_absolute_difference_in_changes_between_members_as_percent_of_their_mean_size": 9.1}}}]}